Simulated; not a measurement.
{"series": "A free film of a compound in the phase polar orthorhombic (Pca2₁) with (111) faces, 5 layers of cations thick, at its crystal's own lattice, with 4 × (HF taken up) on each face of the cell", "what_changes": "the compound", "about": "These values are gathered from the members' own records, and the series may have further members that aren't given here. A pair of members is compared in the methods that have both. The methods disagree on it if two put it in opposite orders, each by more than any stated margin, and it's otherwise too close to tell if one is within that margin. Signs are counted likewise. A percentage is null where the mean size is within the margin. Agreement between methods doesn't show that they're right.", "quantities": [{"quantity": "the film's energy over the compound's usual crystal, against free HF at 0 K, in meV per cation", "methods_and_checks": ["Single points, in VASP unless another code is named, on r²SCAN+rVV10 structures that the learned potential PET-MAD searched, at 0 K with static nuclei. One-shot HSE06 is HSE06's energy and levels on r²SCAN+rVV10's orbitals, without self-consistency. It hasn't been checked against measurements. A search with twice the effort, from another seed, found a lower form, by over 0.02 J/m², in 3 of 34 films with an ending or moved ions that keep their phase. The largest gain was 0.09 J/m², or 8% of their mean surface energy. The records give the forms so found, but a film with no such start may have missed as much."], "members": [{"member": "HfO2", "note": "Its faces have over 11 μC/cm² of uncancelled charge. Some of its molecules are on no cation, and its levels depend on how those are turned, so they aren't compared.", "r²SCAN+rVV10": -174.8, "r²SCAN": -186.1, "PBEsol": -162.0, "LDA": -243.7, "one-shot HSE06": -136.8}, {"member": "ZrO2", "note": "Its faces have over 11 μC/cm² of uncancelled charge. Some of its molecules are on no cation, and its levels depend on how those are turned, so they aren't compared.", "r²SCAN+rVV10": -201.1, "r²SCAN": -211.6, "PBEsol": -183.3, "LDA": -263.5, "one-shot HSE06": -160.8}, {"member": "Hf0.5Zr0.5O2", "note": "Its faces have over 11 μC/cm² of uncancelled charge. Some of its molecules are on no cation, and its levels depend on how those are turned, so they aren't compared.", "r²SCAN+rVV10": -190.3, "r²SCAN": -201.0, "PBEsol": -173.5, "LDA": -253.5, "one-shot HSE06": -149.2}], "agreement": {"margin": 3.0, "all methods": {"on_each_member's_sign": {"agree": 3, "disagree": 0}, "on_each_pair's_order": {"agree": 3, "disagree": 0}}, "r²SCAN against r²SCAN+rVV10": {"on_each_member's_sign": {"agree": 3, "disagree": 0}, "on_each_pair's_order": {"agree": 3, "disagree": 0}, "mean_difference": -10.8, "mean_absolute_difference_as_percent_of_the_mean_size": 5.7, "mean_absolute_difference_in_changes_between_members_as_percent_of_their_mean_size": 3.0}, "PBEsol against r²SCAN+rVV10": {"on_each_member's_sign": {"agree": 3, "disagree": 0}, "on_each_pair's_order": {"agree": 3, "disagree": 0}, "mean_difference": 15.8, "mean_absolute_difference_as_percent_of_the_mean_size": 8.4, "mean_absolute_difference_in_changes_between_members_as_percent_of_their_mean_size": 19.0}, "LDA against r²SCAN+rVV10": {"on_each_member's_sign": {"agree": 3, "disagree": 0}, "on_each_pair's_order": {"agree": 3, "disagree": 0}, "mean_difference": -64.8, "mean_absolute_difference_as_percent_of_the_mean_size": 34.4, "mean_absolute_difference_in_changes_between_members_as_percent_of_their_mean_size": 24.7}, "one-shot HSE06 against r²SCAN+rVV10": {"on_each_member's_sign": {"agree": 3, "disagree": 0}, "on_each_pair's_order": {"agree": 3, "disagree": 0}, "mean_difference": 39.8, "mean_absolute_difference_as_percent_of_the_mean_size": 21.1, "mean_absolute_difference_in_changes_between_members_as_percent_of_their_mean_size": 11.8}}}, {"quantity": "the energy of the change from the bare film, against free HF at 0 K, in eV for each (HF taken up)", "methods_and_checks": ["Single points, in VASP unless another code is named, on r²SCAN+rVV10 structures that the learned potential PET-MAD searched, at 0 K with static nuclei. One-shot HSE06 is HSE06's energy and levels on r²SCAN+rVV10's orbitals, without self-consistency. It hasn't been checked against measurements. A search with twice the effort, from another seed, found a lower form, by over 0.02 J/m², in 3 of 34 films with an ending or moved ions that keep their phase. The largest gain was 0.09 J/m², or 8% of their mean surface energy. The records give the forms so found, but a film with no such start may have missed as much."], "members": [{"member": "HfO2", "note": "Its faces have over 11 μC/cm² of uncancelled charge. Some of its molecules are on no cation, and its levels depend on how those are turned, so they aren't compared.", "r²SCAN+rVV10": -1.785, "r²SCAN": -1.672, "PBEsol": -1.552, "LDA": -1.9, "one-shot HSE06": -1.473}, {"member": "ZrO2", "note": "Its faces have over 11 μC/cm² of uncancelled charge. Some of its molecules are on no cation, and its levels depend on how those are turned, so they aren't compared.", "r²SCAN+rVV10": -1.724, "r²SCAN": -1.617, "PBEsol": -1.511, "LDA": -1.854, "one-shot HSE06": -1.447}, {"member": "Hf0.5Zr0.5O2", "note": "Its faces have over 11 μC/cm² of uncancelled charge. Some of its molecules are on no cation, and its levels depend on how those are turned, so they aren't compared.", "r²SCAN+rVV10": -1.75, "r²SCAN": -1.64, "PBEsol": -1.528, "LDA": -1.868, "one-shot HSE06": -1.456}], "agreement": {"margin": 0.03, "all methods": {"on_each_member's_sign": {"agree": 3, "disagree": 0}, "on_each_pair's_order": {"agree": 0, "disagree": 0, "too_close_to_tell": 3}}, "r²SCAN against r²SCAN+rVV10": {"on_each_member's_sign": {"agree": 3, "disagree": 0}, "on_each_pair's_order": {"agree": 2, "disagree": 0, "too_close_to_tell": 1}, "mean_difference": 0.11, "mean_absolute_difference_as_percent_of_the_mean_size": 6.3, "mean_absolute_difference_in_changes_between_members_as_percent_of_their_mean_size": 9.8}, "PBEsol against r²SCAN+rVV10": {"on_each_member's_sign": {"agree": 3, "disagree": 0}, "on_each_pair's_order": {"agree": 1, "disagree": 0, "too_close_to_tell": 2}, "mean_difference": 0.223, "mean_absolute_difference_as_percent_of_the_mean_size": 12.7, "mean_absolute_difference_in_changes_between_members_as_percent_of_their_mean_size": 32.8}, "LDA against r²SCAN+rVV10": {"on_each_member's_sign": {"agree": 3, "disagree": 0}, "on_each_pair's_order": {"agree": 2, "disagree": 0, "too_close_to_tell": 1}, "mean_difference": -0.121, "mean_absolute_difference_as_percent_of_the_mean_size": 6.9, "mean_absolute_difference_in_changes_between_members_as_percent_of_their_mean_size": 24.6}, "one-shot HSE06 against r²SCAN+rVV10": {"on_each_member's_sign": {"agree": 3, "disagree": 0}, "on_each_pair's_order": {"agree": 0, "disagree": 0, "too_close_to_tell": 3}, "mean_difference": 0.294, "mean_absolute_difference_as_percent_of_the_mean_size": 16.8, "mean_absolute_difference_in_changes_between_members_as_percent_of_their_mean_size": 57.4}}}, {"quantity": "the polar shift in the film's middle, as a percentage of the crystal's", "methods_and_checks": ["Single points, in VASP unless another code is named, on r²SCAN+rVV10 structures that the learned potential PET-MAD searched, at 0 K with static nuclei. One-shot HSE06 is HSE06's energy and levels on r²SCAN+rVV10's orbitals, without self-consistency. It hasn't been checked against measurements. A search with twice the effort, from another seed, found a lower form, by over 0.02 J/m², in 3 of 34 films with an ending or moved ions that keep their phase. The largest gain was 0.09 J/m², or 8% of their mean surface energy. The records give the forms so found, but a film with no such start may have missed as much. With hydrogen on the faces, the levels depend on which of several nearly tied arrangements is lowest. In 33 of our first 94 watered films with several forms, those within 0.1 eV of each other differed by over 0.5 eV in the vacuum's step, and by up to 1.9 eV, or 30% of an ionisation energy."], "members": [{"member": "HfO2", "note": "Its faces have over 11 μC/cm² of uncancelled charge. Some of its molecules are on no cation, and its levels depend on how those are turned, so they aren't compared.", "r²SCAN+rVV10": 75.0}, {"member": "ZrO2", "note": "Its faces have over 11 μC/cm² of uncancelled charge. Some of its molecules are on no cation, and its levels depend on how those are turned, so they aren't compared.", "r²SCAN+rVV10": 74.0}, {"member": "Hf0.5Zr0.5O2", "note": "Its faces have over 11 μC/cm² of uncancelled charge. Some of its molecules are on no cation, and its levels depend on how those are turned, so they aren't compared.", "r²SCAN+rVV10": 77.0}]}]}